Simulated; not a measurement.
{"series": "Paramagnetic pairs with C on a site of As in zinc-blende GaAs, at the charge 0", "what_changes": "its partner (a small v is a vacancy)", "about": "These values are gathered from the members' own records, and the series may have further members that aren't given here. A pair of members is compared in the methods that have both. The methods disagree on it if two put it in opposite orders, each by more than any stated margin, and it's otherwise too close to tell if one is within that margin. Signs are counted likewise. A percentage is null where the mean size is within the margin. Agreement between methods doesn't show that they're right.", "quantities": [{"quantity": "the principal hyperfine coupling of ⁷⁵As, for the shell and along the axis where it's largest in HSE06, in MHz", "methods_and_checks": ["These are calculated by DFT in VASP, in HSE06, a dielectric-dependent PBE0, r²SCAN and PBEsol, all at HSE06's static structure, with no spin–orbit coupling. Even in the hybrids, a small isotropic part can be off by tens of per cent or more for that reason, as each record's tests on radicals show. Each cell has one k-point. For the same spin density a coupling goes as 1/S. Against measured couplings, HSE06's median error in size was 7% for nuclei other than transition-metal guests' own, which passed our check, and 39% for those, which missed it: d³ and d⁵ ions were too small, and the d⁷ and d⁸ ions of Co, Ni and Cu too large."], "members": [{"member": "As_Ga, S = 1/2", "note": "averaged over more symmetry than its spin has in this cell", "HSE06": 2757.0, "DD-PBE0": 2483.0, "r²SCAN": 2604.0, "PBEsol": 2244.0}, {"member": "Ga_As, S = 1/2", "note": "its spin is spread widely. In PBEsol this coupling differs between the one k-point and a mesh by 12% of the larger.", "HSE06": 80.1, "DD-PBE0": 72.4, "r²SCAN": 87.3, "PBEsol": 70.2}], "agreement": {"margin": 1.0, "all methods": {"on_each_member's_sign": {"agree": 2, "disagree": 0}, "on_each_pair's_order": {"agree": 1, "disagree": 0}}, "DD-PBE0 against HSE06": {"on_each_member's_sign": {"agree": 2, "disagree": 0}, "on_each_pair's_order": {"agree": 1, "disagree": 0}, "mean_difference": -141.0, "mean_absolute_difference_as_percent_of_the_mean_size": 9.9, "mean_absolute_difference_in_changes_between_members_as_percent_of_their_mean_size": 9.9}, "r²SCAN against HSE06": {"on_each_member's_sign": {"agree": 2, "disagree": 0}, "on_each_pair's_order": {"agree": 1, "disagree": 0}, "mean_difference": -72.9, "mean_absolute_difference_as_percent_of_the_mean_size": 5.6, "mean_absolute_difference_in_changes_between_members_as_percent_of_their_mean_size": 6.0}, "PBEsol against HSE06": {"on_each_member's_sign": {"agree": 2, "disagree": 0}, "on_each_pair's_order": {"agree": 1, "disagree": 0}, "mean_difference": -261.0, "mean_absolute_difference_as_percent_of_the_mean_size": 18.4, "mean_absolute_difference_in_changes_between_members_as_percent_of_their_mean_size": 18.8}}}, {"quantity": "the principal hyperfine coupling of ⁶⁹Ga, for the shell and along the axis where it's largest in HSE06, in MHz", "methods_and_checks": ["These are calculated by DFT in VASP, in HSE06, a dielectric-dependent PBE0, r²SCAN and PBEsol, all at HSE06's static structure, with no spin–orbit coupling. Even in the hybrids, a small isotropic part can be off by tens of per cent or more for that reason, as each record's tests on radicals show. Each cell has one k-point. For the same spin density a coupling goes as 1/S. Against measured couplings, HSE06's median error in size was 7% for nuclei other than transition-metal guests' own, which passed our check, and 39% for those, which missed it: d³ and d⁵ ions were too small, and the d⁷ and d⁸ ions of Co, Ni and Cu too large."], "members": [{"member": "As_Ga, S = 1/2", "note": "averaged over more symmetry than its spin has in this cell", "HSE06": 35.5, "DD-PBE0": 38.8, "r²SCAN": 38.1}, {"member": "Ga_As, S = 1/2", "note": "its spin is spread widely. In PBEsol this coupling differs between the one k-point and a mesh by 11% of the larger.", "HSE06": 252.0, "DD-PBE0": 225.0, "PBEsol": 212.0}]}]}